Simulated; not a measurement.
{"series": "Adsorption of SiF4 on Si(111)", "what_changes": "how the surface is ended", "about": "These values are gathered from the members' own records, and the series may have further members that aren't given here. A pair of members is compared in the methods that have both. The methods disagree on it if two put it in opposite orders, each by more than any stated margin, and it's otherwise too close to tell if one is within that margin. Signs are counted likewise. A percentage is null where the mean size is within the margin. Agreement between methods doesn't show that they're right.", "quantities": [{"quantity": "adsorption energy, in eV", "methods_and_checks": ["Plane-wave PAW DFT, with one adsorbate in a periodic slab's cell. A learned potential proposed the poses, r²SCAN+rVV10 relaxed the best, and the other functionals took its lowest structure, which they relaxed again on metals and left as it was elsewhere, so another form may be lower in them. Each value is for the lowest structure found in which the adsorbate stays whole, counted from the clean slab and the free adsorbate, and is negative for binding. A member that reacted in every start, or in effect in its lowest structure, is missing. Reactions weren't searched for and no barrier was calculated, so a member with no remark on a lower product may be only metastable too. Members can also differ in their cell, as each one's coverage shows, and unlike surfaces in their slab's thickness and in how fully they're ended."], "members": [{"member": "Si(111), with one CH₃ on each top Si atom", "note": "0.9 per nm²; no bond to the surface; its class is unchecked against measurements", "r²SCAN+rVV10": -0.22, "rev-vdW-DF2": -0.16, "RPBE-D3": -0.17, "HSE06-D3": -0.2, "ωB97M-V": -0.21}, {"member": "Si(111), with one Cl on each top Si atom", "note": "0.9 per nm²; no bond to the surface; its class is unchecked against measurements", "r²SCAN+rVV10": -0.19, "rev-vdW-DF2": -0.14, "RPBE-D3": -0.15, "HSE06-D3": -0.18, "ωB97M-V": -0.18}, {"member": "Si(111), with one H on each top Si atom", "note": "0.9 per nm²; no bond to the surface; its class is unchecked against measurements", "r²SCAN+rVV10": -0.17, "rev-vdW-DF2": -0.14, "RPBE-D3": -0.15, "HSE06-D3": -0.21, "ωB97M-V": -0.18}], "agreement": {"margin": 0.05, "all methods": {"on_each_member's_sign": {"agree": 3, "disagree": 0}, "on_each_pair's_order": {"agree": 0, "disagree": 0, "too_close_to_tell": 3}}, "rev-vdW-DF2 against r²SCAN+rVV10": {"on_each_member's_sign": {"agree": 3, "disagree": 0}, "on_each_pair's_order": {"agree": 0, "disagree": 0, "too_close_to_tell": 3}, "mean_difference": 0.0467, "mean_absolute_difference_as_percent_of_the_mean_size": 24.1, "mean_absolute_difference_in_changes_between_members_as_percent_of_their_mean_size": null}, "RPBE-D3 against r²SCAN+rVV10": {"on_each_member's_sign": {"agree": 3, "disagree": 0}, "on_each_pair's_order": {"agree": 0, "disagree": 0, "too_close_to_tell": 3}, "mean_difference": 0.0367, "mean_absolute_difference_as_percent_of_the_mean_size": 19.0, "mean_absolute_difference_in_changes_between_members_as_percent_of_their_mean_size": null}, "HSE06-D3 against r²SCAN+rVV10": {"on_each_member's_sign": {"agree": 3, "disagree": 0}, "on_each_pair's_order": {"agree": 0, "disagree": 0, "too_close_to_tell": 3}, "mean_difference": -0.00333, "mean_absolute_difference_as_percent_of_the_mean_size": 12.1, "mean_absolute_difference_in_changes_between_members_as_percent_of_their_mean_size": null}, "ωB97M-V against r²SCAN+rVV10": {"on_each_member's_sign": {"agree": 3, "disagree": 0}, "on_each_pair's_order": {"agree": 0, "disagree": 0, "too_close_to_tell": 3}, "mean_difference": 0.00333, "mean_absolute_difference_as_percent_of_the_mean_size": 5.2, "mean_absolute_difference_in_changes_between_members_as_percent_of_their_mean_size": null}}}]}